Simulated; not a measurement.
{"series": "Reactions of Mo(cyclo[CH2CHCHCHCHCHCH])(CO)2 at models of a dielectric's sites", "what_changes": "the site", "about": "These values are gathered from the members' own records, and the series may have further members that aren't given here. A pair of members is compared in the methods that have both. The methods disagree on it if two put it in opposite orders, each by more than any stated margin, and it's otherwise too close to tell if one is within that margin. Signs are counted likewise. A percentage is null where the mean size is within the margin. Agreement between methods doesn't show that they're right.", "quantities": [{"quantity": "the reaction's enthalpy at 298 K, in kJ/mol", "methods_and_checks": ["Single points in def2-TZVPD in PySCF, on ωB97X-D3(BJ) structures (or in a few cases ωB97X-V's) that the learned potential OrbMol-v2 proposed, with harmonic thermal terms. Each is one reaction of free molecules in the gas, which was listed by rule, and the pair may react faster in another way. Against measurements on small molecules, ωB97M-V missed three of our five marks. Its reaction enthalpies are off by 7 kJ/mol on average (8%) in 27 cases with no transition metal, which passed, and by 20 (24%) in 14 with one, which missed. Its 16 rates of abstraction are off threefold on average, which passed. Its 12 other rates are off twentyfold, and their changes between like cases by 106%, which missed. The worst are its only two of transition metals: Ti(NMe2)4 with NH3 is ten million times too slow, for no known reason, and Fe(CO)4 with H2, which changes spin, 20,000 times too fast. Its 20 activation energies are off by 7 kJ/mol (42%), which missed. In that order CCSD(T), which lacks that Ti case, is off by 6%, 16%, elevenfold, eightfold and 21%. Four more cases have no calculated rate. Nearly all the rates are of silanes and germanes, and none is of Mo, W, Ru, Rh or Ir, nor of an exchange between centres, a silylation, an addition to an oxo or a transfer of O. The second reactant is a small molecule that stands for one site of a surface, and its other groups only cap the bonds that would go on into the solid. It's free in the gas, so it lacks the solid's stiffness, crowding and neighbouring sites, and a cap that bends round and binds can set a value or a trend. Each molecule is taken as a monomer, though some dimerise, as many of Al's do. No site's model was checked against a measurement on a surface. So a small difference between two sites may be chance."], "members": [{"member": "a geminal silanol (silica, as Si(OH)2(OSiH3)2), at its H–OSi(OH)(OSiH3)2: Mo(cyclo[CH2CHCHCHCHCHCH])(CO)2 + Si(OH)2(OSiH3)2 → MoH(cyclo[CH2CHCHCHCHCHCH])(OSi(OH)(OSiH3)2)(CO)2", "note": "Mo(cyclo[CH2CHCHCHCHCHCH])(CO)2 is a fragment of the precursor Mo(cyclo[CH2CHCHCHCHCHCH])(CO)3, and the cost of making it is left out. Its own record has doubts.", "ωB97M-V": -103.7, "PW6B95-D3(BJ)": -91.3, "PBE0-D3(BJ)": -84.2, "r²SCAN-D4": -94.6}, {"member": "a hydride (silica, as SiH(OSiH3)3), at its H–Si(OSiH3)3: Mo(cyclo[CH2CHCHCHCHCHCH])(CO)2 + SiH(OSiH3)3 → MoH(cyclo[CH2CHCHCHCHCHCH])(Si(OSiH3)3)(CO)2", "note": "Mo(cyclo[CH2CHCHCHCHCHCH])(CO)2 is a fragment of the precursor Mo(cyclo[CH2CHCHCHCHCHCH])(CO)3, and the cost of making it is left out. Its own record has doubts.", "ωB97M-V": -127.1, "PW6B95-D3(BJ)": -125.2, "PBE0-D3(BJ)": -129.7, "r²SCAN-D4": -122.8}, {"member": "a lone silanol (silica, as Si(OH)(OSiH3)3), at its H–OSi(OSiH3)3: Mo(cyclo[CH2CHCHCHCHCHCH])(CO)2 + Si(OH)(OSiH3)3 → MoH(OSi(OSiH3)3)(cyclo[CH2CHCHCHCHCHCH])(CO)2", "note": "Mo(cyclo[CH2CHCHCHCHCHCH])(CO)2 is a fragment of the precursor Mo(cyclo[CH2CHCHCHCHCHCH])(CO)3, and the cost of making it is left out. Its own record has doubts.", "ωB97M-V": -97.2, "PW6B95-D3(BJ)": -83.0, "PBE0-D3(BJ)": -75.0, "r²SCAN-D4": -84.5}, {"member": "a lone silanol, in its smallest model (silica, as SiH3OH), at its H–OSiH3: Mo(cyclo[CH2CHCHCHCHCHCH])(CO)2 + SiH3OH → MoH(cyclo[CH2CHCHCHCHCHCH])(OSiH3)(CO)2", "note": "Mo(cyclo[CH2CHCHCHCHCHCH])(CO)2 is a fragment of the precursor Mo(cyclo[CH2CHCHCHCHCHCH])(CO)3, and the cost of making it is left out. Its own record has doubts.", "ωB97M-V": -80.3, "PW6B95-D3(BJ)": -67.6, "PBE0-D3(BJ)": -62.8, "r²SCAN-D4": -76.6}, {"member": "a methyl (a low-k SiOCH, as Si(CH3)(OSiH3)3), at its Si–CH3: Mo(cyclo[CH2CHCHCHCHCHCH])(CO)2 + Si(CH3)(OSiH3)3 → Mo(cyclo[CH2CHCHCHCHCHCH])(Si(OSiH3)3)(CH3)(CO)2", "note": "Mo(cyclo[CH2CHCHCHCHCHCH])(CO)2 is a fragment of the precursor Mo(cyclo[CH2CHCHCHCHCHCH])(CO)3, and the cost of making it is left out. Its own record has doubts.", "PW6B95-D3(BJ)": -24.9, "PBE0-D3(BJ)": -24.7, "r²SCAN-D4": -19.5}, {"member": "a pair of neighbouring silanols (silica, as HOSiH2OSiH2OH), at its H–OSiH2OSiH2OH: Mo(cyclo[CH2CHCHCHCHCHCH])(CO)2 + HOSiH2OSiH2OH → MoH(cyclo[CH2CHCHCHCHCHCH])(OSiH2OSiH2OH)(CO)2", "note": "Mo(cyclo[CH2CHCHCHCHCHCH])(CO)2 is a fragment of the precursor Mo(cyclo[CH2CHCHCHCHCHCH])(CO)3, and the cost of making it is left out. Its own record has doubts.", "ωB97M-V": -92.8, "PW6B95-D3(BJ)": -75.3, "PBE0-D3(BJ)": -72.4, "r²SCAN-D4": -82.3}, {"member": "a phenolic hydroxyl (an oxidised carbon mask, or a resist, as C6H5OH), at its H–OC6H5: Mo(cyclo[CH2CHCHCHCHCHCH])(CO)2 + C6H5OH → MoH(cyclo[CH2CHCHCHCHCHCH])(OC6H5)(CO)2", "note": "Mo(cyclo[CH2CHCHCHCHCHCH])(CO)2 is a fragment of the precursor Mo(cyclo[CH2CHCHCHCHCHCH])(CO)3, and the cost of making it is left out. Its own record has doubts.", "ωB97M-V": -71.6, "PW6B95-D3(BJ)": -54.6, "PBE0-D3(BJ)": -50.5, "r²SCAN-D4": -63.0}, {"member": "a silanol beside a fluoride (silica, as SiF(OH)(OSiH3)2), at its H–OSiF(OSiH3)2: Mo(cyclo[CH2CHCHCHCHCHCH])(CO)2 + SiF(OH)(OSiH3)2 → MoH(cyclo[CH2CHCHCHCHCHCH])(OSiF(OSiH3)2)(CO)2", "note": "Mo(cyclo[CH2CHCHCHCHCHCH])(CO)2 is a fragment of the precursor Mo(cyclo[CH2CHCHCHCHCHCH])(CO)3, and the cost of making it is left out. Its own record has doubts.", "ωB97M-V": -98.7, "PW6B95-D3(BJ)": -83.8, "PBE0-D3(BJ)": -75.5, "r²SCAN-D4": -84.6}, {"member": "a silanol beside a methyl (a low-k SiOCH, as Si(OH)(CH3)(OSiH3)2), at its H–OSi(CH3)(OSiH3)2: Mo(cyclo[CH2CHCHCHCHCHCH])(CO)2 + Si(OH)(CH3)(OSiH3)2 → MoH(cyclo[CH2CHCHCHCHCHCH])(OSi(CH3)(OSiH3)2)(CO)2", "note": "Mo(cyclo[CH2CHCHCHCHCHCH])(CO)2 is a fragment of the precursor Mo(cyclo[CH2CHCHCHCHCHCH])(CO)3, and the cost of making it is left out. Its own record has doubts.", "ωB97M-V": -89.0, "PW6B95-D3(BJ)": -76.0, "PBE0-D3(BJ)": -67.1, "r²SCAN-D4": -78.0}, {"member": "a silanol on nitride (silicon nitride, as Si(OH)(NH2)3), at its H–OSi(NH2)3: Mo(cyclo[CH2CHCHCHCHCHCH])(CO)2 + Si(OH)(NH2)3 → MoH(cyclo[CH2CHCHCHCHCHCH])(OSi(NH2)3)(CO)2", "note": "Mo(cyclo[CH2CHCHCHCHCHCH])(CO)2 is a fragment of the precursor Mo(cyclo[CH2CHCHCHCHCHCH])(CO)3, and the cost of making it is left out. Its own record has doubts.", "ωB97M-V": -68.0, "PW6B95-D3(BJ)": -52.4, "PBE0-D3(BJ)": -46.5, "r²SCAN-D4": -58.2}, {"member": "a silazane ring of two Si (silicon nitride, as cyclo[NHSiH2NHSiH2]), at its H–cyclo[NSiH2NHSiH2]: Mo(cyclo[CH2CHCHCHCHCHCH])(CO)2 + cyclo[NHSiH2NHSiH2] → MoH(cyclo[CH2CHCHCHCHCHCH])(cyclo[NSiH2NHSiH2])(CO)2", "note": "Mo(cyclo[CH2CHCHCHCHCHCH])(CO)2 is a fragment of the precursor Mo(cyclo[CH2CHCHCHCHCHCH])(CO)3, and the cost of making it is left out. Its own record has doubts.", "ωB97M-V": -57.2, "PW6B95-D3(BJ)": -47.2, "PBE0-D3(BJ)": -46.5, "r²SCAN-D4": -50.1}, {"member": "an amino group (silicon nitride, as Si(NH2)4), at its H–NHSi(NH2)3: Mo(cyclo[CH2CHCHCHCHCHCH])(CO)2 + Si(NH2)4 → MoH(cyclo[CH2CHCHCHCHCHCH])(NHSi(NH2)3)(CO)2", "note": "Mo(cyclo[CH2CHCHCHCHCHCH])(CO)2 is a fragment of the precursor Mo(cyclo[CH2CHCHCHCHCHCH])(CO)3, and the cost of making it is left out. Its own record has doubts.", "ωB97M-V": -35.0, "PW6B95-D3(BJ)": -25.0, "PBE0-D3(BJ)": -22.7, "r²SCAN-D4": -30.1}, {"member": "an amino group on oxide (silicon oxynitride, as Si(NH2)(OSiH3)3), at its H–NHSi(OSiH3)3: Mo(cyclo[CH2CHCHCHCHCHCH])(CO)2 + Si(NH2)(OSiH3)3 → MoH(NHSi(OSiH3)3)(cyclo[CH2CHCHCHCHCHCH])(CO)2", "note": "Mo(cyclo[CH2CHCHCHCHCHCH])(CO)2 is a fragment of the precursor Mo(cyclo[CH2CHCHCHCHCHCH])(CO)3, and the cost of making it is left out. Its own record has doubts.", "ωB97M-V": -64.8, "PW6B95-D3(BJ)": -55.6, "PBE0-D3(BJ)": -51.3, "r²SCAN-D4": -57.0}, {"member": "an imide bridge (silicon nitride, as SiH3NHSiH3), at its H–N(SiH3)2: Mo(cyclo[CH2CHCHCHCHCHCH])(CO)2 + SiH3NHSiH3 → MoH(cyclo[CH2CHCHCHCHCHCH])(N(SiH3)2)(CO)2", "note": "Mo(cyclo[CH2CHCHCHCHCHCH])(CO)2 is a fragment of the precursor Mo(cyclo[CH2CHCHCHCHCHCH])(CO)3, and the cost of making it is left out. Its own record has doubts.", "ωB97M-V": -58.1, "PW6B95-D3(BJ)": -50.3, "PBE0-D3(BJ)": -45.4, "r²SCAN-D4": -49.0}, {"member": "an oxygen vacancy, which is an Si–Si bond (silica, as Si(OH)3(Si(OH)3)), at its Si–Si(OH)3: Mo(cyclo[CH2CHCHCHCHCHCH])(CO)2 + Si(OH)3(Si(OH)3) → Mo(cyclo[CH2CHCHCHCHCHCH])(Si(OH)3)2(CO)2", "note": "Mo(cyclo[CH2CHCHCHCHCHCH])(CO)2 is a fragment of the precursor Mo(cyclo[CH2CHCHCHCHCHCH])(CO)3, and the cost of making it is left out. Its own record has doubts.", "ωB97M-V": -171.8, "PW6B95-D3(BJ)": -160.9, "PBE0-D3(BJ)": -162.2, "r²SCAN-D4": -154.4}, {"member": "boron's hydroxyl (silica, as B(OH)(OSiH3)2), at its H–OB(OSiH3)2: Mo(cyclo[CH2CHCHCHCHCHCH])(CO)2 + B(OH)(OSiH3)2 → MoH(cyclo[CH2CHCHCHCHCHCH])(OB(OSiH3)2)(CO)2", "note": "Mo(cyclo[CH2CHCHCHCHCHCH])(CO)2 is a fragment of the precursor Mo(cyclo[CH2CHCHCHCHCHCH])(CO)3, and the cost of making it is left out. Its own record has doubts.", "ωB97M-V": -90.1, "PW6B95-D3(BJ)": -74.2, "PBE0-D3(BJ)": -68.3, "r²SCAN-D4": -81.3}]}, {"quantity": "the enthalpy of the fastest path's highest saddle over the free reactants at 298 K, in kJ/mol", "methods_and_checks": ["Single points in def2-TZVPD in PySCF, on ωB97X-D3(BJ) structures (or in a few cases ωB97X-V's) that the learned potential OrbMol-v2 proposed, with harmonic thermal terms. Each is one reaction of free molecules in the gas, which was listed by rule, and the pair may react faster in another way. Against measurements on small molecules, ωB97M-V missed three of our five marks. Its reaction enthalpies are off by 7 kJ/mol on average (8%) in 27 cases with no transition metal, which passed, and by 20 (24%) in 14 with one, which missed. Its 16 rates of abstraction are off threefold on average, which passed. Its 12 other rates are off twentyfold, and their changes between like cases by 106%, which missed. The worst are its only two of transition metals: Ti(NMe2)4 with NH3 is ten million times too slow, for no known reason, and Fe(CO)4 with H2, which changes spin, 20,000 times too fast. Its 20 activation energies are off by 7 kJ/mol (42%), which missed. In that order CCSD(T), which lacks that Ti case, is off by 6%, 16%, elevenfold, eightfold and 21%. Four more cases have no calculated rate. Nearly all the rates are of silanes and germanes, and none is of Mo, W, Ru, Rh or Ir, nor of an exchange between centres, a silylation, an addition to an oxo or a transfer of O. The second reactant is a small molecule that stands for one site of a surface, and its other groups only cap the bonds that would go on into the solid. It's free in the gas, so it lacks the solid's stiffness, crowding and neighbouring sites, and a cap that bends round and binds can set a value or a trend. Each molecule is taken as a monomer, though some dimerise, as many of Al's do. No site's model was checked against a measurement on a surface. So a small difference between two sites may be chance."]}]}